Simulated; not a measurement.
{"material": "R-3m SmSI(0001) on Pnma MoO₃(100)", "family": "junctions of semiconductors and insulators", "design": {"substrate": "MoO3", "film": "SmSI", "fit": 1}, "method": "One abrupt interface between two stoichiometric slabs in vacuum, at 0 K, with the film strained to the substrate. Indices are on the axes of each space group's standard setting. Each crystal was relaxed beforehand in r²SCAN+rVV10 in VASP. The learned potential PET-MAD ranked its faces and endings, and with D3 chose the arrangement, and but for magnetic metals and some other magnets set the film's thinning and inner displacements and each slab's far face, which DFT holds as they are. r²SCAN+rVV10 in our DFT code (PAW, 480 eV, dipole correction) relaxed up to 6 Å on each side of the interface, and the same atoms of each slab alone, for up to three pairs of endings. The values are those of the pair with the highest work of separation less the cost of its two cuts, which is the potential's less what the bare slabs gain in DFT. Band edges are those of the unstrained bulk crystals in HSE06, plus any spin–orbit shift from r²SCAN in VASP, lined up by the atoms' potentials in each slab's middle, and followed to the interface along any field there.", "check_against_measurements": {"summary": "The valence offsets were compared with published measurements on 103 pairs, whatever face was measured, and the conduction offsets on 40, many of them derived from measured gaps. They were 0.91 and 0.93 eV off (root mean square). Half of the valence offsets were within 0.38 eV, but 19 missed by over 1 eV, and the worst by 3.9 eV. Sorted afterwards, those with a face that is said to be made neutral by a partly filled plane, or with a warning of a field, did no better than predicting no change, and those with a gap of over 6 eV were about 1.2 eV off. The work and the dipole are unchecked. About a fifth of the library was added after this comparison: most of its magnets, ordered alloys and semimetals, every crystal of over 24 atoms, and those with Pr, Nd or a noble gas.", "properties": {"valence offset": {"bar": "missed, with a mean error in a change of 0.92 eV, against a bar of 0.35 and 1.76 for predicting no change", "least_change_taken_as_resolved": "0.95 eV"}, "conduction offset": {"bar": "missed, with a mean error in a change of 0.70 eV, against a bar of 0.35 and 1.42 for predicting no change", "least_change_taken_as_resolved": "0.95 eV"}}}, "known_limit": "Where our DFT code holds a lanthanide's 4f shell in the core, it uses pslibrary's PAW files with an added f projector. That projector was set by agreement with VASP, so a repeat in VASP isn't wholly independent.", "warnings": ["The 4f electrons of Sm are held in the core, as for a trivalent atom, by pslibrary's PAW files with an added f projector that was set by agreement with VASP.", "Nothing tests how far the two crystals would react in time, or whether this interface could be grown. Other faces, endings or oxygen contents can give very different values."], "caution": "Some of these results are doubtful; see the notes after them.", "substrate": {"formula": "MoO3", "space_group": "Pnma", "lattice_lengths_A": [13.616, 3.687, 3.901], "face": "(100)", "cells_in_the_ending": 1, "outer_planes_before_relaxing": "O, MoO at 1.8 Å, O at 2.2 Å", "on_the_relaxed_bare_face": "each element's outermost atom lies at a depth of 0.0 Å for O and 1.7 Å for Mo", "hse06_gap_eV": 3.2, "r2scan_rvv10_gap_without_spin_orbit_coupling_eV": 2.25, "spin_orbit_coupling_included": true, "bare_ionisation_energy_eV": 9.53, "bare_electron_affinity_eV": 6.33}, "film": {"formula": "SmSI", "space_group": "R-3m", "lattice_lengths_A": [4.557, 4.557, 32.732], "face": "(0001)", "cells_in_the_ending": 1, "outer_planes_before_relaxing": "I, Sm at 2.0 Å, S at 2.8 Å", "on_the_relaxed_bare_face": "each element's outermost atom lies at a depth of 0.0 Å for I, 2.0 Å for Sm and 2.9 Å for S", "note": "The lattice lengths are the unstrained crystal's, and the bare levels the strained film's.", "hse06_gap_eV": 3.18, "r2scan_rvv10_gap_without_spin_orbit_coupling_eV": 2.68, "spin_orbit_coupling_included": true, "bare_ionisation_energy_eV": 6.5, "bare_electron_affinity_eV": 3.32}, "fit": "5 cells of SmSI(0001) on 6 of MoO₃(100), with [10-10] along [001], in 86.3 Å² and 204 atoms; the film is strained by −1.1% and −2.9% in the plane and +2.1% along its normal", "values": {"valence_offset_eV": 2.74, "conduction_offset_eV": 2.72, "work_of_separation_J_per_m2": 0.18, "shortest_distance_across_A": 3.35, "interface_dipole_eV": -0.29, "alignment": "staggered (type II), with the lower conduction edge in MoO₃ and the higher valence edge in SmSI"}, "standard_errors": {"valence_offset_eV": 0.2, "conduction_offset_eV": 0.2, "interface_dipole_eV": 0.2}, "definitions": {"valence_offset_eV": "The film's valence edge less the substrate's.", "conduction_offset_eV": "The film's conduction edge less the substrate's.", "work_of_separation_J_per_m2": "The energy to part the interface into two relaxed slabs, with the film still strained.", "shortest_distance_across_A": "The shortest distance between an atom of the substrate and one of the film.", "interface_dipole_eV": "How far joining raises the film's levels against the substrate's, from where a common vacuum level puts them.", "standard_errors": "Rough allowances for tied endings, a field in a slab, charge in r²SCAN's bands or a semimetal's gap on the k-mesh. They aren't statistical, and leave out the method's own error."}, "search": ["the learned potential PET-MAD, with D3's dispersion, relaxed 32 placings, and has a work of separation of 0.29 J/m² for this one", "MoO₃ ends, before relaxing and in one cell of its face, in O, MoO at 1.8 Å, O at 2.2 Å", "SmSI ends, before relaxing and in one cell of its face, in I, Sm at 2.0 Å, S at 2.8 Å", "the potential has no spin, and was given Y in place of Sm"], "other_endings": [], "bonding": "shortest distance across 3.35 Å (I–O, the film's atom first); contacts within 1.17 times their covalent radii and 0.7 Å of both atoms' shortest: none", "structure": {"cell_A": [[0.0, 7.803, 0.0], [-11.061, -3.901, 0.0], [0.0, 0.0, 56.0]], "symbols": "O Mo O O O O Mo O O Mo O O O O Mo O O Mo O O O O Mo O O Mo O O O O Mo O O Mo O O O O Mo O O Mo O O O O Mo O O Mo O O O O Mo O O Mo O O O O Mo O O Mo O O O O Mo O O Mo O O O O Mo O O Mo O O O O Mo O O Mo O O O O Mo O O Mo O O O O Mo O O Mo O O O O Mo O O Mo O O O O Mo O O Mo O O O O Mo O O Mo O O O O Mo O O Mo O O O O Mo O I Sm S S Sm I I Sm S S Sm I I Sm S S Sm I I Sm S S Sm I I Sm S S Sm I I Sm S S Sm I I Sm S S Sm I I Sm S S Sm I I Sm S S Sm I I Sm S S Sm I", "substrate_atoms": 144, "positions_from_the_learned_potential_A": [[-6.45, 0.11, 7.5], [-6.45, 0.28, 9.15], [-6.46, 2.02, 9.37], [-4.61, -0.02, 9.69], [-6.46, 3.9, 11.53], [-4.61, 1.88, 11.83], [-4.61, 3.61, 12.06], [-4.61, 3.77, 13.72], [-6.45, 1.82, 14.32], [-6.45, 1.65, 15.98], [-6.45, 3.82, 16.2], [-4.61, 1.95, 16.51], [-6.45, 1.95, 18.33], [-4.61, 0.08, 18.64], [-4.61, 2.25, 18.86], [-4.61, 2.08, 20.53], [-6.45, 0.13, 21.12], [-6.45, 0.27, 22.79], [-6.46, 2.0, 23.04], [-4.61, -0.01, 23.34], [-6.46, 3.87, 25.27], [-4.61, 1.86, 25.68], [-4.61, 3.61, 25.8], [-4.61, 3.89, 27.46], [-6.45, 4.01, 7.5], [-6.45, 4.18, 9.15], [-6.46, -1.89, 9.37], [-4.61, 3.89, 9.69], [-6.46, 0.0, 11.53], [-4.61, 5.78, 11.83], [-4.61, -0.29, 12.06], [-4.61, -0.13, 13.72], [-6.45, -2.08, 14.32], [-6.45, -2.25, 15.98], [-6.45, -0.08, 16.2], [-4.61, 5.85, 16.51], [-6.45, -1.95, 18.33], [-4.61, 3.98, 18.64], [-4.61, 6.15, 18.86], [-4.61, 5.99, 20.53], [-6.45, 4.04, 21.12], [-6.45, 4.17, 22.78], [-6.45, -1.9, 23.04], [-4.61, 3.87, 23.34], [-6.45, -0.01, 25.28], [-4.61, 5.76, 25.47], [-4.61, -0.33, 25.79], [-4.61, -0.29, 27.47], [-2.77, 0.11, 7.5], [-2.77, 0.28, 9.15], [-2.77, 2.02, 9.37], [-0.93, -0.02, 9.69], [-2.77, 3.9, 11.53], [-0.93, 1.88, 11.83], [-0.92, 3.61, 12.06], [-0.92, 3.77, 13.72], [-2.77, 1.82, 14.32], [-2.77, 1.65, 15.98], [-2.77, 3.82, 16.2], [-0.92, 1.95, 16.51], [-2.77, 1.95, 18.33], [-0.92, 0.08, 18.64], [-0.92, 2.25, 18.86], [-0.92, 2.08, 20.53], [-2.77, 0.13, 21.12], [-2.77, 0.27, 22.79], [-2.76, 2.0, 23.04], [-0.92, -0.02, 23.34], [-2.77, 3.86, 25.27], [-0.92, 1.86, 25.63], [-0.92, 3.6, 25.8], [-0.92, 3.82, 27.46], [-2.77, 4.01, 7.5], [-2.77, 4.18, 9.15], [-2.77, 5.92, 9.37], [-0.93, 3.89, 9.69], [-2.77, 0.0, 11.53], [-0.93, 5.78, 11.83], [-0.92, -0.29, 12.06], [-0.92, -0.13, 13.72], [-2.77, 5.72, 14.32], [-2.77, 5.55, 15.98], [-2.77, -0.08, 16.2], [-0.92, 5.85, 16.51], [-2.77, 5.85, 18.33], [-0.92, 3.98, 18.64], [-0.92, 6.15, 18.86], [-0.92, 5.99, 20.53], [-2.77, 4.04, 21.12], [-2.77, 4.17, 22.78], [-2.77, 5.9, 23.04], [-0.92, 3.87, 23.34], [-2.77, -0.01, 25.28], [-0.93, 5.76, 25.52], [-0.93, -0.32, 25.8], [-0.93, -0.22, 27.47], [-10.14, 4.01, 7.5], [-10.14, 4.18, 9.15], [-10.14, -1.89, 9.37], [-8.3, 3.89, 9.69], [-10.14, 0.0, 11.53], [-8.3, -2.02, 11.83], [-8.3, -0.29, 12.06], [-8.3, -0.13, 13.72], [-10.14, -2.08, 14.32], [-10.14, -2.25, 15.98], [-10.14, -0.08, 16.2], [-8.3, -1.95, 16.51], [-10.14, -1.95, 18.33], [-8.3, 3.98, 18.64], [-8.3, -1.65, 18.86], [-8.3, -1.82, 20.53], [-10.14, 4.04, 21.12], [-10.14, 4.17, 22.79], [-10.14, -1.9, 23.05], [-8.3, 3.87, 23.34], [-10.14, -0.03, 25.27], [-8.29, -2.04, 25.53], [-8.3, -0.32, 25.8], [-8.3, -0.21, 27.47], [-10.14, 0.11, 7.5], [-10.14, 0.28, 9.15], [-10.14, 2.02, 9.37], [-8.3, -0.02, 9.69], [-10.14, 3.9, 11.53], [-8.3, 1.88, 11.83], [-8.3, 3.61, 12.06], [-8.3, 3.77, 13.72], [-10.14, 1.82, 14.32], [-10.14, 1.65, 15.98], [-10.14, 3.82, 16.2], [-8.3, 1.95, 16.51], [-10.14, 1.95, 18.33], [-8.3, 0.08, 18.64], [-8.3, 2.25, 18.86], [-8.3, 2.08, 20.53], [-10.14, 0.13, 21.12], [-10.14, 0.27, 22.79], [-10.15, 2.0, 23.05], [-8.3, -0.02, 23.34], [-10.14, 3.88, 25.27], [-8.31, 1.86, 25.62], [-8.3, 3.59, 25.8], [-8.3, 3.81, 27.46], [-6.86, 0.53, 48.5], [-4.65, 1.82, 46.53], [-6.86, 3.14, 45.76], [-4.65, 1.8, 43.76], [-6.86, 3.12, 42.94], [-4.65, 4.41, 40.91], [-4.65, 1.83, 37.55], [-6.86, 3.12, 35.52], [-4.65, 4.44, 34.7], [-6.86, 3.09, 32.71], [-6.86, 0.5, 31.91], [-4.65, 1.8, 30.01], [-0.22, 4.43, 48.5], [-9.07, 1.82, 46.53], [-0.22, 7.04, 45.76], [-9.07, 1.8, 43.76], [-0.22, 7.02, 42.94], [-9.07, 4.41, 40.91], [-9.07, 1.83, 37.55], [-0.22, 7.02, 35.52], [-9.07, 4.44, 34.7], [-0.22, 6.99, 32.72], [-0.23, 4.41, 31.91], [-9.09, 1.8, 29.99], [-9.07, 4.43, 48.5], [-6.86, -2.08, 46.53], [-9.07, -0.76, 45.76], [-6.86, -2.1, 43.76], [-9.07, -0.79, 42.94], [-6.86, 0.51, 40.91], [-6.86, -2.08, 37.55], [-9.07, -0.78, 35.52], [-6.86, 0.53, 34.7], [-9.07, -0.81, 32.72], [-9.07, 4.41, 31.91], [-6.85, -2.1, 29.98], [-4.65, 4.43, 48.5], [-2.43, 5.72, 46.53], [-4.65, -0.76, 45.76], [-2.44, 5.7, 43.76], [-4.65, -0.79, 42.94], [-2.44, 0.51, 40.91], [-2.44, 5.73, 37.55], [-4.65, -0.78, 35.52], [-2.44, 0.53, 34.7], [-4.65, -0.81, 32.72], [-4.65, 4.41, 31.91], [-2.45, 5.71, 29.97], [-2.43, 0.53, 48.5], [-0.22, 1.82, 46.53], [-2.43, 3.14, 45.76], [-0.22, 1.8, 43.76], [-2.44, 3.12, 42.94], [-0.22, 4.41, 40.91], [-0.22, 1.83, 37.55], [-2.44, 3.12, 35.52], [-0.22, 4.44, 34.7], [-2.44, 3.09, 32.71], [-2.44, 0.5, 31.91], [-0.21, 1.8, 30.0]], "relaxed_positions_A": [[-6.45, 0.11, 7.5], [-6.45, 0.28, 9.15], [-6.46, 2.02, 9.37], [-4.61, -0.02, 9.69], [-6.46, 3.9, 11.53], [-4.61, 1.88, 11.83], [-4.61, 3.61, 12.06], [-4.61, 3.77, 13.72], [-6.45, 1.82, 14.32], [-6.45, 1.65, 15.98], [-6.45, 3.82, 16.2], [-4.61, 1.95, 16.51], [-6.45, 1.95, 18.33], [-4.61, 0.08, 18.64], [-4.61, 2.25, 18.86], [-4.61, 2.08, 20.53], [-6.45, 0.13, 21.12], [-6.45, 0.3, 22.79], [-6.45, 2.03, 23.01], [-4.61, 0.01, 23.31], [-6.45, 3.89, 25.13], [-4.61, 1.87, 25.56], [-4.61, 3.61, 25.67], [-4.61, 3.89, 27.32], [-6.45, 4.01, 7.5], [-6.45, 4.18, 9.15], [-6.46, -1.89, 9.37], [-4.61, 3.89, 9.69], [-6.46, 0.0, 11.53], [-4.61, 5.78, 11.83], [-4.61, -0.29, 12.06], [-4.61, -0.13, 13.72], [-6.45, -2.08, 14.32], [-6.45, -2.25, 15.98], [-6.45, -0.08, 16.2], [-4.61, 5.85, 16.51], [-6.45, -1.95, 18.33], [-4.61, 3.98, 18.64], [-4.61, 6.15, 18.86], [-4.61, 5.99, 20.53], [-6.45, 4.04, 21.12], [-6.45, 4.2, 22.79], [-6.45, -1.87, 23.01], [-4.61, 3.89, 23.32], [-6.45, 0.0, 25.15], [-4.61, 5.77, 25.37], [-4.61, -0.31, 25.68], [-4.61, -0.26, 27.34], [-2.77, 0.11, 7.5], [-2.77, 0.28, 9.15], [-2.77, 2.02, 9.37], [-0.93, -0.02, 9.69], [-2.77, 3.9, 11.53], [-0.93, 1.88, 11.83], [-0.92, 3.61, 12.06], [-0.92, 3.77, 13.72], [-2.77, 1.82, 14.32], [-2.77, 1.65, 15.98], [-2.77, 3.82, 16.2], [-0.92, 1.95, 16.51], [-2.77, 1.95, 18.33], [-0.92, 0.08, 18.64], [-0.92, 2.25, 18.86], [-0.92, 2.08, 20.53], [-2.77, 0.13, 21.12], [-2.77, 0.3, 22.79], [-2.76, 2.03, 23.01], [-0.92, 0.01, 23.31], [-2.77, 3.89, 25.13], [-0.92, 1.87, 25.51], [-0.92, 3.61, 25.67], [-0.92, 3.84, 27.32], [-2.77, 4.01, 7.5], [-2.77, 4.18, 9.15], [-2.77, 5.92, 9.37], [-0.93, 3.89, 9.69], [-2.77, 0.0, 11.53], [-0.93, 5.78, 11.83], [-0.92, -0.29, 12.06], [-0.92, -0.13, 13.72], [-2.77, 5.72, 14.32], [-2.77, 5.55, 15.98], [-2.77, -0.08, 16.2], [-0.92, 5.85, 16.51], [-2.77, 5.85, 18.33], [-0.92, 3.98, 18.64], [-0.92, 6.15, 18.86], [-0.92, 5.99, 20.53], [-2.77, 4.04, 21.12], [-2.76, 4.2, 22.79], [-2.77, 5.93, 23.01], [-0.92, 3.9, 23.32], [-2.77, 0.0, 25.15], [-0.93, 5.77, 25.41], [-0.92, -0.31, 25.67], [-0.92, -0.2, 27.34], [-10.14, 4.01, 7.5], [-10.14, 4.18, 9.15], [-10.14, -1.89, 9.37], [-8.3, 3.89, 9.69], [-10.14, 0.0, 11.53], [-8.3, -2.02, 11.83], [-8.3, -0.29, 12.06], [-8.3, -0.13, 13.72], [-10.14, -2.08, 14.32], [-10.14, -2.25, 15.98], [-10.14, -0.08, 16.2], [-8.3, -1.95, 16.51], [-10.14, -1.95, 18.33], [-8.3, 3.98, 18.64], [-8.3, -1.65, 18.86], [-8.3, -1.82, 20.53], [-10.14, 4.04, 21.12], [-10.14, 4.2, 22.79], [-10.13, -1.87, 23.01], [-8.3, 3.9, 23.32], [-10.14, -0.01, 25.14], [-8.29, -2.03, 25.42], [-8.29, -0.31, 25.67], [-8.3, -0.19, 27.34], [-10.14, 0.11, 7.5], [-10.14, 0.28, 9.15], [-10.14, 2.02, 9.37], [-8.3, -0.02, 9.69], [-10.14, 3.9, 11.53], [-8.3, 1.88, 11.83], [-8.3, 3.61, 12.06], [-8.3, 3.77, 13.72], [-10.14, 1.82, 14.32], [-10.14, 1.65, 15.98], [-10.14, 3.82, 16.2], [-8.3, 1.95, 16.51], [-10.14, 1.95, 18.33], [-8.3, 0.08, 18.64], [-8.3, 2.25, 18.86], [-8.3, 2.08, 20.53], [-10.14, 0.13, 21.12], [-10.14, 0.3, 22.79], [-10.14, 2.03, 23.01], [-8.29, 0.01, 23.31], [-10.14, 3.9, 25.14], [-8.3, 1.87, 25.5], [-8.3, 3.61, 25.67], [-8.3, 3.83, 27.32], [-6.86, 0.55, 48.65], [-4.65, 1.84, 46.67], [-6.86, 3.16, 45.91], [-4.65, 1.81, 43.91], [-6.86, 3.13, 43.09], [-4.65, 4.42, 41.06], [-4.65, 1.84, 37.7], [-6.86, 3.14, 35.66], [-4.65, 4.45, 34.85], [-6.86, 3.11, 32.79], [-6.86, 0.53, 31.97], [-4.65, 1.83, 29.96], [-0.22, 4.45, 48.65], [-9.07, 1.84, 46.67], [-0.22, 7.06, 45.91], [-9.07, 1.81, 43.91], [-0.22, 7.03, 43.09], [-9.07, 4.42, 41.06], [-9.07, 1.84, 37.7], [-0.22, 7.04, 35.66], [-9.07, 4.45, 34.85], [-0.22, 7.01, 32.8], [-0.23, 4.43, 31.97], [-9.1, 1.83, 29.95], [-9.07, 4.45, 48.65], [-6.86, -2.06, 46.67], [-9.07, -0.75, 45.91], [-6.86, -2.09, 43.91], [-9.07, -0.77, 43.09], [-6.86, 0.52, 41.06], [-6.86, -2.06, 37.7], [-9.07, -0.77, 35.66], [-6.86, 0.55, 34.85], [-9.07, -0.79, 32.8], [-9.07, 4.43, 31.97], [-6.84, -2.07, 29.93], [-4.65, 4.45, 48.65], [-2.44, 5.74, 46.67], [-4.65, -0.75, 45.91], [-2.44, 5.72, 43.91], [-4.65, -0.77, 43.09], [-2.44, 0.52, 41.06], [-2.44, 5.74, 37.7], [-4.65, -0.77, 35.66], [-2.44, 0.55, 34.85], [-4.65, -0.79, 32.8], [-4.65, 4.43, 31.97], [-2.45, 5.73, 29.93], [-2.43, 0.55, 48.65], [-0.22, 1.84, 46.67], [-2.43, 3.16, 45.91], [-0.22, 1.81, 43.91], [-2.44, 3.13, 43.09], [-0.23, 4.42, 41.06], [-0.22, 1.84, 37.7], [-2.44, 3.14, 35.66], [-0.22, 4.45, 34.85], [-2.44, 3.11, 32.79], [-2.44, 0.53, 31.97], [-0.2, 1.83, 29.95]], "largest_force_eV_per_A": 0.011}, "notes_on_the_results": {"warnings": ["In r²SCAN's narrower gaps the two crystals' bands overlap, so charge that passes between them may make the offsets too small."]}, "run_times": ["structure search with the learned potential PET-MAD and D3 (204 atoms): 497 s on 16 vCPUs (AMD EPYC).", "r²SCAN+rVV10 potentials and edges of a bulk crystal in our DFT code, 2 runs (6 to 16 atoms): 6 to 8 s each on 16 vCPUs (AMD EPYC).", "HSE06 band edges of a bulk crystal in our DFT code (16 atoms): 13 s on 16 vCPUs (Intel Xeon).", "HSE06 band edges of a bulk crystal in our DFT code (6 atoms): 45 s on 16 vCPUs (AMD EPYC).", "r²SCAN+rVV10 relaxation of a slab in our DFT code, 3 runs (60 to 204 atoms): 159 to 1,429 s each on 16 vCPUs (Intel Xeon).", "r²SCAN+rVV10 single point of a slab in our DFT code, 3 runs (60 to 204 atoms): 72 to 376 s each on 16 vCPUs (Intel Xeon)."]}